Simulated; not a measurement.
{"series": "Pairs of a vacancy of Sn with a defect on a site of Sn in rutile SnO2, at the charge -3", "what_changes": "the partner", "about": "These values are gathered from the members' own records, and the series may have further members that aren't given here. A pair of members is compared in the methods that have both. The methods disagree on it if two put it in opposite orders, each by more than any stated margin, and it's otherwise too close to tell if one is within that margin. Signs are counted likewise. A percentage is null where the mean size is within the margin. Agreement between methods doesn't show that they're right.", "quantities": [{"quantity": "the relaxation volume with the Fermi level tied to the valence band's edge, in Å³", "methods_and_checks": ["Plane-wave PAW DFT, from supercells' stresses, with each method on its own lattice. Against measurements, and as a share of their mean size, HSE06 missed the volumes of 12 dopants in Si, Ge, GaAs and diamond by 20% on average, the pressure shifts of 16 levels in Si, Ge, GaAs and InP by 19%, and the traceless dipoles of 6 defects in Si and diamond by 26%, with every clear sign right. Most of those levels' shifts are largely the band's own. No other host was checked, and so no oxide or nitride."], "members": [{"member": "Nb on a site of Sn", "HSE06": 8.1, "DD-r²SCAN": 7.7, "r²SCAN": 7.7}, {"member": "Sb on a site of Sn", "HSE06": 6.4, "DD-r²SCAN": 5.6, "r²SCAN": 5.8}, {"member": "Ta on a site of Sn", "HSE06": 8.0, "DD-r²SCAN": 7.5, "r²SCAN": 7.3}], "agreement": {"margin": 0.7, "all methods": {"on_each_member's_sign": {"agree": 3, "disagree": 0}, "on_each_pair's_order": {"agree": 2, "disagree": 0, "too_close_to_tell": 1}}, "DD-r²SCAN against HSE06": {"on_each_member's_sign": {"agree": 3, "disagree": 0}, "on_each_pair's_order": {"agree": 2, "disagree": 0, "too_close_to_tell": 1}, "mean_difference": -0.567, "mean_absolute_difference_as_percent_of_the_mean_size": 7.6, "mean_absolute_difference_in_changes_between_members_as_percent_of_their_mean_size": 23.5}, "r²SCAN against HSE06": {"on_each_member's_sign": {"agree": 3, "disagree": 0}, "on_each_pair's_order": {"agree": 2, "disagree": 0, "too_close_to_tell": 1}, "mean_difference": -0.567, "mean_absolute_difference_as_percent_of_the_mean_size": 7.6, "mean_absolute_difference_in_changes_between_members_as_percent_of_their_mean_size": 17.6}}}]}